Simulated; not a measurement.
{"series": "The (111) films of Al (fcc), with F on the upper face", "what_changes": "the thickness", "about": "These values are gathered from the members' own records, and the series may have further members that aren't given here. A pair of members is compared in the methods that have both. The methods disagree on it if two put it in opposite orders, each by more than any stated margin, and it's otherwise too close to tell if one is within that margin. Signs are counted likewise. A percentage is null where the mean size is within the margin. Agreement between methods doesn't show that they're right.", "quantities": [{"quantity": "the ballistic conductance per area along [10-1], in 1/(fΩ m²)", "methods_and_checks": ["Plane-wave DFT in VASP, for perfect, free-standing cuts through the crystal, relaxed in r²SCAN, and scaled to each other method's lattice. The cover has one atom in every 2 repeats of the bare film, or 7.3 per nm². It's perfectly ordered, so it changes the bands but scatters nothing. Its atoms lie 2.8 Å apart, in rows that are 4.9 Å apart and run at 60° to [10-1] and 30° to [1-21]. Sizes are nominal. The ballistic conductance counts the open channels at 300 K, and isn't a resistivity. It hasn't been checked against measurements."], "members": [{"member": "0.69 nm, of Al6F", "note": "An atom moved by 1.0 Å from the bare film, so this has partly rebuilt itself, and may no longer have the named faces or the crystal's packing.", "r²SCAN": 1.43, "PBEsol": 1.51, "RPBE": 1.48}, {"member": "1.15 nm, of Al10F", "r²SCAN": 1.01, "PBEsol": 1.05, "RPBE": 1.04}], "agreement": {"margin": 0.04, "all methods": {"on_each_member's_sign": {"agree": 2, "disagree": 0}, "on_each_pair's_order": {"agree": 1, "disagree": 0}}, "PBEsol against r²SCAN": {"on_each_member's_sign": {"agree": 2, "disagree": 0}, "on_each_pair's_order": {"agree": 1, "disagree": 0}, "mean_difference": 0.06, "mean_absolute_difference_as_percent_of_the_mean_size": 4.9, "mean_absolute_difference_in_changes_between_members_as_percent_of_their_mean_size": 9.5}, "RPBE against r²SCAN": {"on_each_member's_sign": {"agree": 2, "disagree": 0}, "on_each_pair's_order": {"agree": 1, "disagree": 0}, "mean_difference": 0.04, "mean_absolute_difference_as_percent_of_the_mean_size": 3.3, "mean_absolute_difference_in_changes_between_members_as_percent_of_their_mean_size": 4.8}}}, {"quantity": "the ballistic conductance per area along [1-21], in 1/(fΩ m²)", "methods_and_checks": ["Plane-wave DFT in VASP, for perfect, free-standing cuts through the crystal, relaxed in r²SCAN, and scaled to each other method's lattice. The cover has one atom in every 2 repeats of the bare film, or 7.3 per nm². It's perfectly ordered, so it changes the bands but scatters nothing. Its atoms lie 2.8 Å apart, in rows that are 4.9 Å apart and run at 60° to [10-1] and 30° to [1-21]. Sizes are nominal. The ballistic conductance counts the open channels at 300 K, and isn't a resistivity. It hasn't been checked against measurements."], "members": [{"member": "0.69 nm, of Al6F", "note": "An atom moved by 1.0 Å from the bare film, so this has partly rebuilt itself, and may no longer have the named faces or the crystal's packing.", "r²SCAN": 1.44, "PBEsol": 1.5, "RPBE": 1.47}, {"member": "1.15 nm, of Al10F", "r²SCAN": 1.06, "PBEsol": 1.1, "RPBE": 1.09}], "agreement": {"margin": 0.04, "all methods": {"on_each_member's_sign": {"agree": 2, "disagree": 0}, "on_each_pair's_order": {"agree": 1, "disagree": 0}}, "PBEsol against r²SCAN": {"on_each_member's_sign": {"agree": 2, "disagree": 0}, "on_each_pair's_order": {"agree": 1, "disagree": 0}, "mean_difference": 0.05, "mean_absolute_difference_as_percent_of_the_mean_size": 4.0, "mean_absolute_difference_in_changes_between_members_as_percent_of_their_mean_size": 5.3}, "RPBE against r²SCAN": {"on_each_member's_sign": {"agree": 2, "disagree": 0}, "on_each_pair's_order": {"agree": 1, "disagree": 0}, "mean_difference": 0.03, "mean_absolute_difference_as_percent_of_the_mean_size": 2.4, "mean_absolute_difference_in_changes_between_members_as_percent_of_their_mean_size": 0.0}}}, {"quantity": "the adsorption energy over half a molecule, in eV", "methods_and_checks": ["Plane-wave DFT in VASP, for perfect, free-standing cuts through the crystal, relaxed in r²SCAN, and scaled to each other method's lattice. The cover has one atom in every 2 repeats of the bare film, or 7.3 per nm². It's perfectly ordered, so it changes the bands but scatters nothing. Its atoms lie 2.8 Å apart, in rows that are 4.9 Å apart and run at 60° to [10-1] and 30° to [1-21]. Sizes are nominal. The ballistic conductance counts the open channels at 300 K, and isn't a resistivity. It hasn't been checked against measurements."], "members": [{"member": "0.69 nm, of Al6F", "note": "An atom moved by 1.0 Å from the bare film, so this has partly rebuilt itself, and may no longer have the named faces or the crystal's packing.", "r²SCAN": -4.27, "PBEsol": -4.09, "RPBE": -3.84}, {"member": "1.15 nm, of Al10F", "r²SCAN": -4.23, "PBEsol": -4.07, "RPBE": -3.82}], "agreement": {"margin": 0.03, "all methods": {"on_each_member's_sign": {"agree": 2, "disagree": 0}, "on_each_pair's_order": {"agree": 0, "disagree": 0, "too_close_to_tell": 1}}, "PBEsol against r²SCAN": {"on_each_member's_sign": {"agree": 2, "disagree": 0}, "on_each_pair's_order": {"agree": 0, "disagree": 0, "too_close_to_tell": 1}, "mean_difference": 0.17, "mean_absolute_difference_as_percent_of_the_mean_size": 4.0, "mean_absolute_difference_in_changes_between_members_as_percent_of_their_mean_size": 50.0}, "RPBE against r²SCAN": {"on_each_member's_sign": {"agree": 2, "disagree": 0}, "on_each_pair's_order": {"agree": 0, "disagree": 0, "too_close_to_tell": 1}, "mean_difference": 0.42, "mean_absolute_difference_as_percent_of_the_mean_size": 9.9, "mean_absolute_difference_in_changes_between_members_as_percent_of_their_mean_size": 50.0}}}]}